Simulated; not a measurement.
{"formula": "AuSb2O6", "space_group": "P2_1/c", "property": "magnetic ground state among collinear orders", "method": {"name": "r²SCAN", "program": "dft", "known_error": "On oxides and halides that come out as metals without a U in our tests, it told rightly whether a magnet has a net moment or is an antiferromagnet in 25 of 44, and gave moments to 32 of 38 that have no magnetic order."}, "notes": ["The moments are spins alone, and a site's is that within a sphere whose radius is about 0.4 of its atom's shortest bond.", "A label such as O1 counts that element's sites, in the structure's order.", "The values with spin–orbit coupling rest on a further run, with no atom moved and the spins started along c. All the others leave it out.", "Without a U, r²SCAN can turn an insulating oxide or halide with moments into a metal.", "r²SCAN can give a metal moments that are too large, or that the real one lacks, and can choose the wrong order."], "caution": "Some of these results are doubtful; see the notes after them.", "structure": {"cell": {"a": 4.805, "b": 4.778, "c": 10.656, "beta": 114.9}, "sites": [["Au", "2a", 0, 0, 0], ["Sb", "4e", 0.3335, 0.0295, 0.3315], ["O", "4e", 0.005, 0.1902, 0.8212], ["O", "4e", 0.3253, 0.6911, 0.9934], ["O", "4e", 0.375, 0.2152, 0.6972]], "relaxed_in": "r²SCAN", "starting_structure": "a guess, made by putting other elements into another crystal's structure, and relaxing or resizing it with learned potentials"}, "values": {"magnetic_order": "antiferromagnetic", "kind_of_order_is_decided_in_this_method": true, "net_moment_μB_per_formula_unit": 0.0, "site_moments_μB": {"Au": [0.41, -0.41], "O1": [0.07, -0.07], "O2": [0.05, -0.05]}, "with_spin_orbit": {"sizes_of_spin_moments_μB": {"Au": 0.38}}, "without_it_on_the_same_k_points": {"sizes_of_spin_moments_μB": {"Au": 0.42}}, "list_of_orders": [{"order": "spins opposed in none of the Au–Au pairs at 4.78 Å, all at 4.80 Å and half at 5.84 Å", "energy_meV_per_magnetic_atom": -45}, {"order": "spins opposed in all of the Au–Au pairs at 4.78 Å, none at 4.80 Å and half at 5.84 Å", "energy_meV_per_magnetic_atom": -44}, {"order": "the ground state's order (spins opposed in none of the Au–Au pairs at 4.78 Å, all at 4.80 Å and none at 5.84 Å)", "energy_meV_per_magnetic_atom": -44}, {"order": "spins opposed in none of the Au–Au pairs at 4.78 Å, all at 4.80 Å and all at 5.84 Å", "energy_meV_per_magnetic_atom": -43}, {"order": "no moments", "energy_meV_per_magnetic_atom": 0}]}, "ground_state": {"method": "r²SCAN", "program": "dft", "energy_above_hull_meV_per_atom": 95}, "notes_on_the_results": {"notes": ["By their coarse meshes of k-points, the list's energies can be several meV off.", "Learned potentials relaxed some other structures of this formula and put them higher, and DFT didn't calculate them, so one may still be lower.", "Spins are parallel out to 4.78 Å, and opposed in all of the Au–Au pairs at 4.81 Å and in none at 5.84 Å. The spins form alternating (100) layers, 4.4 Å apart.", "This is the lowest state found from ten collinear starts. The list's distances and energies, per Au, are from rougher runs with fewer k-points, on the structure relaxed from parallel spins. With the two compared states relaxed and with the full k-points, this state lies 56 meV per Au below the state without moments. The order that is lowest in the list ends 1.0 meV per Au above this one. The list leaves out further states, from −12.0 up."]}}